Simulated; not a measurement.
{"series": "Local modes of As_N–B_Ga in wurtzite GaN, by charge", "what_changes": "the charge", "about": "These values are gathered from the members' own records, and the series may have further members that aren't given here. A pair of members is compared in the methods that have both. The methods disagree on it if two put it in opposite orders, each by more than any stated margin, and it's otherwise too close to tell if one is within that margin. Signs are counted likewise. A percentage is null where the mean size is within the margin. Agreement between methods doesn't show that they're right.", "quantities": [{"quantity": "the harmonic wavenumber of the highest local vibrational mode of the defect's light atoms and their neighbours, in cm⁻¹", "methods_and_checks": ["Plane-wave PAW DFT in VASP, by finite displacements, in cells of 64 to 224 sites. Each method relaxes the defect itself, on one fixed lattice. A mode counts as local only outside the host's phonon bands, so a defect with none may still vibrate faster than one whose mode lies in a gap between them. Another method's value is for the mode that is highest in r²SCAN, though it may not be that method's own highest. It's r²SCAN's value times their ratio, which may be from a smaller cell or fewer k-points. A small v is a vacancy. For modes of heavier atoms, r²SCAN passed a check against 45 measured lines in semiconductors, with none in an oxide. It found no mode for one. Its harmonic values of the rest were 2.0% off on average and 9% at worst, and its changes between defects in one host were 8% off, with the right sign in 269 of the 270 that were over 3%. HSE06 was about 2% off, and PBEsol and RPBE 3 to 4% too low."], "members": [{"member": "0", "note": "In r²SCAN it lies 13% above the host's phonon bands. The light atom with the largest share is B (67%), which is nearest to N at 1.63 Å and N at 1.63 Å.", "r²SCAN": 837.0, "HSE06": 856.0, "PBEsol": 820.0, "RPBE": 828.0}, {"member": "+1", "note": "In r²SCAN it lies 10% above the host's phonon bands. The light atom with the largest share is B (56%), which is nearest to N at 1.57 Å and N at 1.58 Å.", "r²SCAN": 816.0, "HSE06": 857.0, "PBEsol": 814.0, "RPBE": 830.0}, {"member": "+2", "note": "In r²SCAN it lies 24% above the host's phonon bands. The light atom with the largest share is B (63%), which is nearest to N at 1.53 Å and N at 1.54 Å.", "r²SCAN": 922.0, "HSE06": 950.0, "PBEsol": 925.0, "RPBE": 942.0}, {"member": "+4", "note": "In r²SCAN it lies 56% above the host's phonon bands. The light atom with the largest share is B (66%), which is nearest to N at 1.44 Å and N at 1.47 Å.", "r²SCAN": 1156.0, "HSE06": 1176.0, "PBEsol": 1159.0, "RPBE": 1173.0}], "agreement": {"margin": 10.0, "all methods": {"on_each_member's_sign": {"agree": 4, "disagree": 0}, "on_each_pair's_order": {"agree": 5, "disagree": 0, "too_close_to_tell": 1}}, "HSE06 against r²SCAN": {"on_each_member's_sign": {"agree": 4, "disagree": 0}, "on_each_pair's_order": {"agree": 5, "disagree": 0, "too_close_to_tell": 1}, "mean_difference": 27.0, "mean_absolute_difference_as_percent_of_the_mean_size": 2.9, "mean_absolute_difference_in_changes_between_members_as_percent_of_their_mean_size": 6.7}, "PBEsol against r²SCAN": {"on_each_member's_sign": {"agree": 4, "disagree": 0}, "on_each_pair's_order": {"agree": 5, "disagree": 0, "too_close_to_tell": 1}, "mean_difference": -3.25, "mean_absolute_difference_as_percent_of_the_mean_size": 0.7, "mean_absolute_difference_in_changes_between_members_as_percent_of_their_mean_size": 5.9}, "RPBE against r²SCAN": {"on_each_member's_sign": {"agree": 4, "disagree": 0}, "on_each_pair's_order": {"agree": 5, "disagree": 0, "too_close_to_tell": 1}, "mean_difference": 10.5, "mean_absolute_difference_as_percent_of_the_mean_size": 1.6, "mean_absolute_difference_in_changes_between_members_as_percent_of_their_mean_size": 8.1}}}]}